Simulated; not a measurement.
{"formula": "La2BeSb4", "space_group": "P-4m2", "property": "plasma frequency and Fermi velocity", "method": {"name": "r²SCAN+rVV10", "program": "The DFT code and BoltzTraP2 26.3.1", "known_error": "In our tests on 28 metals, its plasma frequencies missed the measured ones by 13% in the median and were mostly too high, most of all in the magnets Fe and FeSn, at 1.7 and 2.6 times the measured."}, "notes": ["BoltzTraP2 interpolated the bands from 4609 irreducible k-points. The sums over the Fermi surface are at 300 K, without spin–orbit coupling. The plasma frequency is Drude's, unscreened. All electrons are taken to have one mean free path λ, which isn't calculated. Correlations that make electrons heavier are left out."], "values": {"plasma_frequency_eV": 4.48, "rms_fermi_velocity_1e5_m_per_s": 8.04, "resistivity_times_mean_free_path_1e-16_ohm_m2": 23.8, "lowest_plasma_frequency_eV": 1.67, "highest_plasma_frequency_eV": 5.36, "resistivity_times_mean_free_path_along_best_axis_1e-16_ohm_m2": 17.8, "resistivity_times_mean_free_path_along_worst_axis_1e-16_ohm_m2": 70.8}, "structure": {"cell": {"a": 4.356, "c": 10.028}, "sites": [["La", "2g", 0, 0.5, 0.2396], ["Be", "1a", 0, 0, 0], ["Sb", "1c", 0.5, 0.5, 0.5], ["Sb", "1d", 0, 0, 0.5], ["Sb", "2g", 0, 0.5, 0.8714]], "relaxed_in": "r²SCAN+rVV10", "starting_structure": "a guess, made by putting other elements into another crystal's structure, and relaxing or resizing it with learned potentials"}, "ground_state": {"method": "r²SCAN+rVV10", "program": "dft", "energy_above_hull_meV_per_atom": 0, "magnetic_order": "none"}, "notes_on_the_results": {"notes": ["The plasma frequency is 5.36 eV in the ab plane and 1.67 along c, with a root mean square of 4.48. On their own k-mesh, these sums have 0.32 states per eV and atom at the Fermi level.", "The resistivity times λ is 17.8 × 10⁻¹⁶ Ω m² in the ab plane and 70.8 along c, with a harmonic mean of 23.8."]}, "run_times": {"this_property": ["r²SCAN+rVV10 single point with band energies (7 atoms, 256 k-points, bands at 50 k-points): 32 s on 4 vCPUs (Intel Xeon).", "r²SCAN+rVV10 single point with band energies, 11 runs (7 atoms, 256 k-points): from 20 s (bands at 320 k-points) to 3.2 min (bands at 2,305 k-points) on 16 vCPUs (Intel Xeon), summing to 9.2 min.", "BoltzTraP2, band interpolation and Boltzmann transport, 5 runs (7 atoms, 5 bands): from 4 s (50 irreducible k-points) to 23 s (1,768 irreducible k-points) on 4 vCPUs (Intel Xeon), summing to 47 s.", "BoltzTraP2, band interpolation and Boltzmann transport (7 atoms, 5 bands, 4,609 irreducible k-points): 1.7 min on 32 vCPUs (Intel Xeon).", "Together these used 3.4 vCPU-hours."]}}